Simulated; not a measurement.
{"series": "Thermal ALD from MoF6 and (CH3)3CNH2", "what_changes": "the film or its face", "about": "These values are gathered from the members' own records, and the series may have further members that aren't given here. A pair of members is compared in the methods that have both. The methods disagree on it if two put it in opposite orders, each by more than any stated margin, and it's otherwise too close to tell if one is within that margin. Signs are counted likewise. A percentage is null where the mean size is within the margin. Agreement between methods doesn't show that they're right.", "quantities": [{"quantity": "the width of the film's window of self-limited growth up to 400 °C, in K (25 for each temperature in it)", "methods_and_checks": ["Our own mean-field simulations of thermal ALD on one face of the film, every 25 °C from 50 to 650 °C, with rate constants from plane-wave DFT: rev-vdW-DF2's structures and vibrations, and each functional's single points. Doses are 10 Pa of the precursor for 2 s and 100 Pa of each co-reactant for 10 s. optB88-vdW is close kin to rev-vdW-DF2, and RPBE has no dispersion, which can give a molecule a false barrier to landing. The model has only the film's own surface and buries free carbon only where a quantity says so, so it can miss the decomposition that ends a real window. It assumes that by-products never return, so that an uphill cycle can run, that a dose of Si or B limits itself, and that just one layer of a compound film can react in a cycle, and mixes freely. It also assumes that H and a co-reactant's own species don't crowd the precursor's, though in DFT's layers they do. Many windows rest on that, so a note gives rev-vdW-DF2's value with shared crowding where it differs. Each cycle has its own list of steps, whose choice can change a carbon-bearing precursor's growth hundreds of times, and decide whether there is any. A full layer can jam, since a step's products need their whole size in it, which can give a false lack of growth. Growth can be very sensitive to those sizes: making one residue 7% smaller cut one cycle's a hundredfold, and giving fragments that differ only in H their own sizes, in place of one, moved some onsets by over 200 K, in several functionals alike. Growth counts as the film's where it's near its composition, the precursor doesn't go on depositing with its residues, and no one foreign solid stays favoured, with over one atom a nm² of its foreign elements on the face, through all the doses (in unlimited growth, the precursor's) of the last cycle, or of most of the last ones where they swing. One usually is after some dose, so a real film may be impure. Growth doesn't count as self-limited where a longer dose of the precursor, or of a co-reactant with Al or Zn, was found to raise the deposit steeply, to several layers. All four functionals put every checked deposition from a halide, a carbonyl or RuO4 too far uphill, by about half of its enthalpy's mean size, so a lack of growth, or etching, may be false even where they agree. This model missed our pass mark against published processes (70% of each outcome right, and temperatures within 50 K, better than guessing their median and 75% in order). So did an earlier version, whose cases guided its changes. It ran at its own doses, on flat faces, and is fitted to no case, but wasn't built blind to any. Growth counted, self-limited or not, at any temperature that the paper tried, unless one foreign solid stayed favoured. The figures are rev-vdW-DF2's. Its new cases are too few for a pass. Of 6 processes that grew the metal, it grew it in 3, but all of those are just old cases with one more dose. In 6 that grew an oxide or a nitride, it grew no metal, but nothing else either. For 7 precursors, its temperatures of decomposition were a mean 219 K from the published ones (42% of the absolute temperature; +162 K with its sign), or 120 K (23%; +40 K) if their carbon can become graphite, against 85 K for guessing their median. Many of the published ones are only upper bounds, and one is disputed. On the old cases, which are no test of the changes, it grew the metal in 19 of the 24 that did (RPBE in 4, and rev-vdW-DF2 in 2 if every adsorbate crowds every other), and wrongly in 3 of the 11 that didn't. It was off by 78 K (16%; +58 K) in 18 lowest reported temperatures of growth, against 47 K for guessing, and by 267 K (50%; +255 K) in 8 of decomposition, or 126 K (24%; +37 K) with graphite, against 86 K. Temperatures outside 50 to 650 °C count as those ends, and without graphite 9 of the 15 precursors didn't decompose below 650 °C. Most of the processes that grew the metal burn the ligands of Ru, Rh or Ir, and none confirms the model's growth from a chloride, or of a silicide or an aluminide. The model also missed our pass mark on published processes for Co, Cu, Ni, Pt, W and four nitrides, with no silicide or aluminide among them. They were listed beforehand, but the model was then changed after runs on closely related cycles, and a few weren't calculated. In rev-vdW-DF2 it grew the metal in 13 of 15 that did (7 if every adsorbate crowds every other, and 4 in RPBE), though two of those were only a Cu precursor's own decomposition. The count stayed at 13 until more of nitrogen's steps were added, which made it 14, but that came after these results had been seen, so the gain is no test. It grew the metal in just 2 of 12 more that had been set aside as poorer tests. It grew a conducting nitride in 2 of 10 that did, and only from 450 °C. Of 28 that gave an oxide, another nitride or nothing, it wrongly grew the conductor in 11 (4 with that crowding), and nothing in 14. With O₂ or O₃ as the only co-reactant, all 12 processes of Co, Cu, Ni and W really gave oxides, but it gave the metal in 7. It was off by a mean 122 K (23% of the absolute temperature; +89 K with its sign) in 11 lowest reported temperatures of growth, most of all on the nitrides, against 79 K for guessing their median. In 11 temperatures of decomposition, many only bounds and none on Cu or Ni, it was off by 264 K (51%; +264 K), or 135 K (26%; +84 K) with graphite, against 66 K. Those figures count as 650 °C the 2 that didn't grow below that, and the 7 that didn't decompose (1 with graphite)."], "members": [{"member": "Mo(110)", "rev-vdW-DF2": 0.0, "r²SCAN+rVV10": 0.0, "optB88-vdW": 0.0, "RPBE": 0.0}, {"member": "β-Mo₂N(001)", "note": "On a nitride the model has only some of the states through which a real cycle may run, and the metal has to lose its halogens and organic ligands before it joins the film. That can decide the outcome, so a lack of growth may be false.", "rev-vdW-DF2": 0.0, "r²SCAN+rVV10": 0.0, "optB88-vdW": 0.0, "RPBE": 0.0}], "agreement": {"margin": 25.0, "all methods but RPBE": {"on_each_member's_sign": {"agree": 0, "disagree": 0, "too_close_to_tell": 2}, "on_each_pair's_order": {"agree": 0, "disagree": 0, "too_close_to_tell": 1}}, "all methods": {"on_each_member's_sign": {"agree": 0, "disagree": 0, "too_close_to_tell": 2}, "on_each_pair's_order": {"agree": 0, "disagree": 0, "too_close_to_tell": 1}}, "r²SCAN+rVV10 against rev-vdW-DF2": {"on_each_member's_sign": {"agree": 0, "disagree": 0, "too_close_to_tell": 2}, "on_each_pair's_order": {"agree": 0, "disagree": 0, "too_close_to_tell": 1}, "mean_difference": 0.0, "mean_absolute_difference_as_percent_of_the_mean_size": null, "mean_absolute_difference_in_changes_between_members_as_percent_of_their_mean_size": null}, "optB88-vdW against rev-vdW-DF2": {"on_each_member's_sign": {"agree": 0, "disagree": 0, "too_close_to_tell": 2}, "on_each_pair's_order": {"agree": 0, "disagree": 0, "too_close_to_tell": 1}, "mean_difference": 0.0, "mean_absolute_difference_as_percent_of_the_mean_size": null, "mean_absolute_difference_in_changes_between_members_as_percent_of_their_mean_size": null}, "RPBE against rev-vdW-DF2": {"on_each_member's_sign": {"agree": 0, "disagree": 0, "too_close_to_tell": 2}, "on_each_pair's_order": {"agree": 0, "disagree": 0, "too_close_to_tell": 1}, "mean_difference": 0.0, "mean_absolute_difference_as_percent_of_the_mean_size": null, "mean_absolute_difference_in_changes_between_members_as_percent_of_their_mean_size": null}}}]}